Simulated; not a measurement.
{"subject": "Diffusion of N as an interstitial along the Σ9 (221)[1-10] symmetric tilt boundary of NiAl (CsCl type)", "series": ["Interstitials diffusing along the Σ9 (221)[1-10] symmetric tilt boundary of NiAl (CsCl type), in which the moving element changes", "Diffusion of N as an interstitial along grain boundaries of NiAl (CsCl type), in which the boundary changes"], "method": "Plane-wave PAW r²SCAN, at a cutoff of 510 eV, with no spin–orbit coupling, zero-point energy, tunnelling or entropy. The periodic cell has 168 sites and one defect, 8.6 Å from its images. Its size is fixed, as are the atoms at its second boundary, 13.9 Å away. The perfect crystal's cell has 128 sites, and meshes that are about as dense. A learned potential proposed the defect's forms and the hops between them, some of several atoms at once, within about 4.5 Å of the boundary. An optimiser of ours then relaxed on r²SCAN's forces the forms that might be lowest, and the forms and saddles of the lowest routes, aiming at 0.03 eV/Å, on 5 k-points and with a Gaussian smearing of 0.25 eV. Those runs had no spin. Hops in which atoms pass from site to site in a ring round the cell, or that take an antisite about half its width from the rest of the defect, were left out. Each relaxed hop was traced from end to end, in steps that move no atom by more than about 1 Å, so a short one may have no points but its ends and its top. No frequencies were calculated. Each energy is a single point on 30 k-points, with a search for lower electronic states, extrapolated from a smearing of 0.15 eV. There the program solves a few k-points and interpolates to the rest, and the search's trials take a coarser mesh. The other methods are such single points on r²SCAN's deciding structures, on 30 k-points, scaled to their own volume of NiAl: PBEsol (480 eV, lengths × 0.9993) and RPBE (480 eV, lengths × 1.0186). Lengths, charges and moments are r²SCAN's. A route is a chain of hops that carries N on without end, at least partly along the named direction, and its migration barrier is its highest point over that defect's lowest form. Each migration barrier counts from the lowest state in its own cell, so where the boundary binds the mover it can have a higher one than the crystal and still carry more.", "known_errors": "In random cases without a gap, a second search, twice as hard and on another potential, changed the easiest direction's value by 0.03 eV on average (2% of the mean value), and by over 0.1 eV in 4 of 32, and the other direction's by 0.02 eV on average (1% of the mean value), and by over 0.1 eV in 3 of 32. In tests, mostly of metals' grain boundaries, a new search in a cell of about twice the area changed the easiest direction's value by 0.15 eV on average (8% of the mean value), and by over 0.1 eV in 7 of 12, and the other direction's by 0.13 eV on average (6% of the mean value), and by over 0.1 eV in 3 of 11. One ordered boundary or interface at 0 K isn't a real one, which is more disordered and has many routes.", "lab_check": "Too few measurements could be compared to pass or fail our migration barriers in conducting compounds. The mean error of r²SCAN was 1.56 eV for 3 loosely measured activation energies of guests in films of TiN (205% of their size, with all of ours too high). Such measurements disagree widely, and a film may have open gaps between its grains.", "clean_boundary": {"method": "r²SCAN", "crystal": "CsCl type", "sigma": 9, "disorientation_deg": 38.94, "energy_J_m2": 1.198, "excess_volume_A": 0.5, "roomiest_hole_radius_A": 2.11, "roomiest_hole_radius_in_the_bulk_A": 1.6, "repeat_in_coincidence_cells": 1, "found_by": "A search of 5,180 trials on interatomic potentials, ranked by the learned PET-MAD, varied the grains' slide, the boundary's number of atoms and its repeat, at the crystal's composition. r²SCAN relaxed the lowest candidates, and this is the lowest of those that ended soundly, or the simplest that ties with it. Another form lies within 3% of its energy."}, "in_the_perfect_crystal": [{"defect": "N as an interstitial", "searched": {"PET-MAD": {"starts": 23, "forms": 2, "paths": 15}, "r²SCAN": {"forms": 2, "paths": 1}}, "forms": [{"form": "A", "N": {"neighbours_A": {"Ni": [1.85, 1.85], "Al": [1.98, 1.98, 1.98, 1.98]}, "next_atom_beyond_those_A": 3.24, "Voronoi_volume_A3": 7.3, "Bader_charge_e": -2.29}, "over_the_lowest_form_eV": {"r²SCAN": 0.0}}, {"form": "B", "N": {"neighbours_A": {"Al": [1.79, 1.79], "Ni": [2.0, 2.0, 2.0, 2.01]}, "next_atom_beyond_those_A": 3.24, "Voronoi_volume_A3": 7.2}, "over_the_lowest_form_eV": {"r²SCAN": 0.16}}], "main_hops": [{"hop": 1, "between_forms": ["A", "B"], "atoms_that_move_A": [["N", 1.43]], "N_at_the_top": {"neighbours_A": {"Al": [1.81, 1.81], "Ni": [1.88, 1.88]}, "next_atom_beyond_those_A": 2.57, "Voronoi_volume_A3": 8.0, "Bader_charge_e": -1.93}, "top_over_its_two_ends_eV": {"r²SCAN": [0.54, 0.38]}, "top_over_the_lowest_form_eV": {"r²SCAN": 0.54}}], "lowest_route_in_any_direction": {"hops_in_a_repeat": 2, "repeat_A": 2.86, "highest_hop": 1, "migration_barrier_eV": {"r²SCAN": 0.54, "PBEsol": 0.51, "RPBE": 0.41}}}], "at_the_boundary": [{"defect": "N as an interstitial", "searched": {"PET-MAD": {"starts": 125, "forms": 36, "paths": 231}, "r²SCAN": {"forms": 7, "paths": 6, "further_tops_looked_at": 17}}, "forms": [{"form": "A", "N": {"height_A": 0.34, "neighbours_A": {"Al": [1.93, 1.96, 2.05, 2.06, 2.11], "Ni": [1.94]}, "next_atom_beyond_those_A": 3.12, "Voronoi_volume_A3": 8.4, "Bader_charge_e": -2.48}, "over_the_lowest_form_eV": {"r²SCAN": 0.0}}, {"form": "B", "N": {"height_A": 1.59, "neighbours_A": {"Ni": [1.89, 2.01], "Al": [1.95, 1.96, 1.97, 2.03]}, "next_atom_beyond_those_A": 3.15, "Voronoi_volume_A3": 8.0, "Bader_charge_e": -2.25}, "over_the_lowest_form_eV": {"r²SCAN": 0.19}}, {"form": "C", "N": {"height_A": 0.23, "neighbours_A": {"Al": [1.98, 1.98, 2.01, 2.06, 2.2], "Ni": [2.03]}, "next_atom_beyond_those_A": 3.12, "Voronoi_volume_A3": 8.8, "Bader_charge_e": -2.35}, "over_the_lowest_form_eV": {"r²SCAN": 0.38}}, {"form": "D", "N": {"height_A": 0.19, "neighbours_A": {"Al": [1.84, 1.85, 2.02], "Ni": [2.05, 2.06, 2.37]}, "next_atom_beyond_those_A": 3.01, "Voronoi_volume_A3": 9.0, "Bader_charge_e": -2.06}, "over_the_lowest_form_eV": {"r²SCAN": 0.61}}, {"form": "E", "N": {"height_A": 0.03, "neighbours_A": {"Al": [1.78, 1.79], "Ni": [1.92, 1.93, 2.01]}, "next_atom_beyond_those_A": 3.03, "Voronoi_volume_A3": 8.7, "Bader_charge_e": -1.88}, "over_the_lowest_form_eV": {"r²SCAN": 1.15}}], "main_hops": [{"hop": 1, "between_forms": ["A", "C"], "atoms_that_move_A": [["N", 2.79]], "N_at_the_top": {"height_A": 0.34, "neighbours_A": {"Al": [1.87, 1.97, 2.05], "Ni": [1.88, 2.17]}, "next_atom_beyond_those_A": 2.53, "Voronoi_volume_A3": 9.6, "Bader_charge_e": -2.09}, "top_over_its_two_ends_eV": {"r²SCAN": [0.75, 0.37]}, "top_over_the_lowest_form_eV": {"r²SCAN": 0.75}}, {"hop": 2, "between_forms": ["A", "B"], "atoms_that_move_A": [["N", 1.88]], "N_at_the_top": {"height_A": 0.95, "neighbours_A": {"Al": [1.87, 1.89, 1.91]}, "next_atom_beyond_those_A": 2.27, "Voronoi_volume_A3": 9.2}, "top_over_its_two_ends_eV": {"r²SCAN": [0.91, 0.72]}, "top_over_the_lowest_form_eV": {"r²SCAN": 0.91}}, {"hop": 3, "between_forms": ["B", "E"], "atoms_that_move_A": [["N", 1.58]], "N_at_the_top": {"height_A": 0.57, "neighbours_A": {"Al": [1.8, 1.82], "Ni": [1.91, 2.16, 2.26, 2.33]}, "next_atom_beyond_those_A": 2.92, "Voronoi_volume_A3": 9.0, "Bader_charge_e": -1.85}, "top_over_its_two_ends_eV": {"r²SCAN": [1.09, 0.13]}, "top_over_the_lowest_form_eV": {"r²SCAN": 1.28}}, {"hop": 4, "between_forms": ["E", "D"], "atoms_that_move_A": [["N", 2.23]], "N_at_the_top": {"height_A": 0.46, "neighbours_A": {"Al": [1.82, 2.15, 2.15, 2.29], "Ni": [1.85, 2.06, 2.19]}, "next_atom_beyond_those_A": 3.04, "Voronoi_volume_A3": 8.1, "Bader_charge_e": -2.06}, "top_over_its_two_ends_eV": {"r²SCAN": [0.42, 0.96]}, "top_over_the_lowest_form_eV": {"r²SCAN": 1.57}}], "lowest_route_along_[1-10]": {"hops_in_a_repeat": 2, "repeat_A": {"[1-10]": 4.05, "[11-4]": 0.0}, "highest_hop": 1, "migration_barrier_eV": {"r²SCAN": 0.75, "PBEsol": 0.69, "RPBE": 0.65}}, "lowest_route_along_[11-4]": {"hops_in_a_repeat": 5, "repeat_A": {"[1-10]": 2.02, "[11-4]": 6.08}, "highest_hop": 4, "migration_barrier_eV": {"r²SCAN": 1.57, "PBEsol": 1.45, "RPBE": 1.43}}}], "result": {"in the perfect crystal": {"migration_barrier_eV": {"r²SCAN": 0.54, "PBEsol": 0.51, "RPBE": 0.41}}, "along [1-10]": {"migration_barrier_eV": {"r²SCAN": 0.75, "PBEsol": 0.69, "RPBE": 0.65}}, "along [11-4]": {"migration_barrier_eV": {"r²SCAN": 1.57, "PBEsol": 1.45, "RPBE": 1.43}}, "segregation_energy_eV_negative_if_bound": {"r²SCAN": -1.35, "PBEsol": -1.28, "RPBE": -1.21}, "easiest_top_over_the_lowest_state_in_the_perfect_crystal_eV": {"r²SCAN": -0.59, "PBEsol": -0.59, "RPBE": -0.56}, "easiest_direction_less_the_perfect_crystal_eV": {"r²SCAN": 0.21, "PBEsol": 0.18, "RPBE": 0.24}, "agreement": "The methods agree on the sign. In r²SCAN, PBEsol and RPBE the migration barrier is higher along the boundary. They span 0.06 eV, or 25% of the largest.", "with_the_segregation_energy_counted": {"about": "That difference plus the segregation energy is the change in the activation energy of the flux that this defect carries, while it's dilute and in equilibrium with the perfect crystal. A strongly bound one soon fills its sites, and then gains less. Another defect may carry more.", "easiest_direction_less_the_perfect_crystal_eV": {"r²SCAN": -1.13, "PBEsol": -1.1, "RPBE": -0.97}, "agreement": "The methods agree on the sign. In r²SCAN, PBEsol and RPBE that flux has a lower activation energy along the boundary. They span 0.16 eV, or 14% of the largest."}, "log10_rates": {"about": "The common logarithm of (kT/h) exp(−E/kT), per second, with that migration barrier as E. The prefactor is assumed, and entropies and correlation are left out, so it may be off by a few powers of ten. It's for a defect that is already there.", "at_100_C": {"easiest direction": {"r²SCAN": 2.8, "PBEsol": 3.6, "RPBE": 4.1, "spread": 1.3}, "perfect crystal": {"r²SCAN": 5.6, "PBEsol": 6.0, "RPBE": 7.4, "spread": 1.8}}, "at_400_C": {"easiest direction": {"r²SCAN": 7.5, "PBEsol": 8.0, "RPBE": 8.3, "spread": 0.8}, "perfect crystal": {"r²SCAN": 9.1, "PBEsol": 9.3, "RPBE": 10.1, "spread": 1.0}}}}, "structures": {"of": "N as an interstitial, at the boundary, relaxed in r²SCAN", "cell_A": [[6.075, 6.075, 0.0], [-6.075, 6.075, 0.0], [0.0, 0.0, 27.7289]], "boundary_at_z_A": 13.86, "symbols": "Al Ni Ni Ni Ni Al Al Al Ni Ni Ni Ni Al Al Al Ni Ni Ni Ni Al Al Al Ni Al Ni Al Ni Al Ni Al Ni Al Ni Al Ni Al Ni Al Ni Al Ni Al Ni Ni Al Al Al Ni Ni Al Ni Al Ni Al Ni Al Ni Al Ni Al Ni Al Ni Al Ni Al Ni Al Ni Al Al Ni Al Ni Al Ni Al Ni Al Ni Al Ni Al Ni Al Ni Al Ni Al Ni Al Ni Ni Al Al Al Ni Ni Al Ni Al Ni Al Ni Al Ni Al Ni Al Ni Al Ni Al Ni Al Ni Al Ni Al Al Ni Al Ni Al Ni Al Ni Al Ni Al Ni Al Ni Al Ni Al Ni Al Ni Al Ni Ni Al Al Al Ni Ni Al Ni Al Ni Al Ni Al Ni Al Ni Al Ni Al Ni Al Ni Al Ni Al Ni Al N", "lowest_form_A": [[2.02, 10.37, 0.31], [2.02, 8.18, 1.28], [-0.0, 6.52, 1.34], [-0.0, 10.44, 26.16], [2.02, 12.04, 26.34], [-0.0, 8.34, 27.45], [2.02, 6.4, 27.49], [4.05, 4.29, 0.31], [4.05, 2.11, 1.28], [2.02, 0.44, 1.34], [2.02, 4.37, 26.16], [4.05, 5.97, 26.34], [2.02, 2.27, 27.45], [4.05, 0.33, 27.49], [6.08, 10.37, 0.31], [6.08, 8.18, 1.28], [4.05, 6.52, 1.34], [4.05, 10.44, 26.16], [6.08, 12.04, 26.34], [4.05, 8.34, 27.45], [6.08, 6.4, 27.49], [0.0, 11.66, 2.28], [2.02, 10.28, 2.74], [-0.0, 8.81, 2.74], [2.02, 7.66, 3.66], [0.0, 6.26, 4.0], [-0.0, 10.88, 4.52], [2.02, 9.6, 5.03], [0.0, 8.24, 5.43], [2.02, 6.88, 5.95], [2.02, 11.62, 6.4], [-0.0, 10.26, 6.9], [2.02, 8.92, 7.4], [0.0, 7.57, 7.83], [2.02, 6.22, 8.36], [2.02, 10.96, 8.78], [0.01, 9.62, 9.27], [2.02, 8.2, 9.77], [-0.01, 6.84, 10.15], [0.01, 11.65, 10.86], [2.02, 10.2, 11.08], [0.03, 8.89, 11.61], [2.02, 7.75, 12.3], [0.02, 6.15, 12.46], [2.02, 9.87, 13.57], [0.0, 11.84, 13.62], [-0.02, 7.86, 14.15], [-0.03, 10.04, 15.13], [2.02, 11.68, 15.22], [2.02, 6.52, 16.15], [0.02, 7.94, 16.6], [2.02, 9.41, 16.6], [0.01, 10.57, 17.52], [2.02, 11.96, 17.89], [2.02, 7.33, 18.41], [-0.0, 8.63, 18.9], [2.02, 9.98, 19.3], [0.0, 11.34, 19.83], [-0.01, 6.62, 20.29], [2.02, 7.97, 20.78], [-0.01, 9.32, 21.26], [2.02, 10.65, 21.71], [0.0, 12.01, 22.24], [-0.0, 7.29, 22.66], [2.02, 8.6, 23.18], [-0.0, 10.02, 23.65], [2.02, 11.36, 24.03], [2.02, 6.57, 24.75], [-0.0, 8.04, 24.97], [2.02, 9.34, 25.52], [2.02, 5.58, 2.28], [4.05, 4.2, 2.73], [2.02, 2.74, 2.74], [4.05, 1.59, 3.65], [2.02, 0.18, 4.0], [2.02, 4.81, 4.53], [4.05, 3.52, 5.03], [2.02, 2.16, 5.44], [4.05, 0.8, 5.94], [4.05, 5.54, 6.39], [2.02, 4.18, 6.91], [4.05, 2.83, 7.38], [2.02, 1.5, 7.83], [4.05, 0.14, 8.34], [4.05, 4.86, 8.76], [2.02, 3.55, 9.33], [4.05, 2.13, 9.75], [2.02, 0.81, 10.17], [2.02, 5.58, 10.84], [4.09, 4.12, 11.04], [2.02, 2.81, 11.71], [4.14, 1.66, 12.2], [2.02, 0.14, 12.47], [4.06, 3.82, 13.5], [2.02, 5.65, 13.62], [2.02, 1.74, 14.23], [2.02, 4.06, 15.39], [4.08, 5.64, 15.17], [4.05, 0.52, 16.15], [2.02, 1.86, 16.63], [4.06, 3.34, 16.68], [2.02, 4.5, 17.65], [4.05, 5.9, 17.88], [4.05, 1.26, 18.41], [2.02, 2.54, 18.94], [4.05, 3.92, 19.33], [2.02, 5.29, 19.88], [2.02, 0.52, 20.3], [4.05, 1.89, 20.79], [2.02, 3.24, 21.3], [4.05, 4.58, 21.72], [2.02, 5.95, 22.25], [2.02, 1.21, 22.67], [4.04, 2.53, 23.18], [2.02, 3.95, 23.66], [4.05, 5.3, 24.04], [4.05, 0.49, 24.75], [2.02, 1.96, 24.97], [4.05, 3.26, 25.52], [4.05, 11.66, 2.28], [6.07, 10.28, 2.73], [4.05, 8.81, 2.74], [6.08, 7.66, 3.65], [4.05, 6.26, 4.0], [4.05, 10.88, 4.52], [6.08, 9.59, 5.03], [4.05, 8.24, 5.43], [6.07, 6.88, 5.94], [6.08, 11.62, 6.39], [4.05, 10.26, 6.9], [6.07, 8.9, 7.38], [4.04, 7.57, 7.83], [6.08, 6.22, 8.34], [6.07, 10.94, 8.76], [4.03, 9.62, 9.27], [6.07, 8.21, 9.75], [4.06, 6.84, 10.15], [4.04, 11.65, 10.86], [6.03, 10.19, 11.04], [4.02, 8.89, 11.61], [5.99, 7.74, 12.2], [4.02, 6.15, 12.46], [6.06, 9.9, 13.5], [4.04, 11.84, 13.62], [4.07, 7.86, 14.15], [4.08, 10.04, 15.13], [6.04, 11.72, 15.18], [6.07, 6.59, 16.15], [4.03, 7.94, 16.6], [6.07, 9.41, 16.68], [4.04, 10.57, 17.52], [6.07, 11.97, 17.88], [6.08, 7.33, 18.41], [4.05, 8.63, 18.9], [6.07, 9.99, 19.33], [4.05, 11.34, 19.83], [4.06, 6.62, 20.29], [6.08, 7.96, 20.79], [4.06, 9.32, 21.26], [6.07, 10.66, 21.72], [4.04, 12.01, 22.24], [4.05, 7.29, 22.67], [6.08, 8.6, 23.18], [4.05, 10.02, 23.65], [6.07, 11.38, 24.04], [6.08, 6.56, 24.75], [4.05, 8.04, 24.97], [6.07, 9.34, 25.52], [2.02, 3.54, 13.53]], "top_of_the_easiest_route_A": [[2.02, 10.37, 0.31], [2.02, 8.18, 1.28], [0.0, 6.52, 1.34], [0.0, 10.44, 26.16], [2.02, 12.04, 26.34], [0.0, 8.34, 27.45], [2.02, 6.4, 27.49], [4.05, 4.29, 0.31], [4.05, 2.11, 1.28], [2.02, 0.44, 1.34], [2.02, 4.37, 26.16], [4.05, 5.97, 26.34], [2.02, 2.27, 27.45], [4.05, 0.33, 27.49], [6.08, 10.37, 0.31], [6.08, 8.18, 1.28], [4.05, 6.52, 1.34], [4.05, 10.44, 26.16], [6.08, 12.04, 26.34], [4.05, 8.34, 27.45], [6.08, 6.4, 27.49], [0.0, 11.67, 2.28], [2.03, 10.28, 2.74], [0.01, 8.82, 2.74], [2.03, 7.66, 3.66], [0.01, 6.26, 4.01], [0.02, 10.89, 4.52], [2.04, 9.6, 5.03], [0.01, 8.25, 5.43], [2.04, 6.88, 5.96], [2.04, 11.62, 6.4], [0.02, 10.27, 6.9], [2.05, 8.91, 7.39], [0.02, 7.6, 7.83], [2.02, 6.24, 8.39], [2.07, 10.95, 8.77], [0.05, 9.67, 9.3], [2.05, 8.24, 9.79], [-0.01, 6.94, 10.19], [0.04, 11.7, 10.87], [2.08, 10.25, 11.11], [0.09, 8.99, 11.67], [2.08, 7.79, 12.33], [0.09, 6.15, 12.47], [2.11, 9.95, 13.57], [-0.02, 11.77, 13.62], [0.3, 7.83, 14.18], [-0.05, 9.97, 15.11], [1.92, 11.64, 15.32], [2.02, 6.52, 16.15], [-0.03, 7.93, 16.6], [2.0, 9.39, 16.62], [-0.03, 10.55, 17.5], [1.98, 11.95, 17.91], [2.0, 7.33, 18.4], [-0.03, 8.62, 18.9], [1.99, 9.98, 19.32], [-0.03, 11.34, 19.82], [-0.03, 6.6, 20.28], [2.0, 7.96, 20.79], [-0.02, 9.31, 21.26], [2.0, 10.65, 21.72], [-0.02, 12.01, 22.24], [-0.02, 7.29, 22.66], [2.01, 8.6, 23.18], [-0.01, 10.02, 23.64], [2.01, 11.37, 24.03], [2.02, 6.57, 24.75], [-0.01, 8.03, 24.96], [2.02, 9.34, 25.52], [2.03, 5.59, 2.28], [4.05, 4.21, 2.73], [2.03, 2.74, 2.74], [4.06, 1.59, 3.65], [2.03, 0.19, 4.0], [2.03, 4.82, 4.53], [4.06, 3.54, 5.01], [2.04, 2.18, 5.42], [4.06, 0.81, 5.93], [4.08, 5.54, 6.4], [2.04, 4.2, 6.91], [4.07, 2.86, 7.34], [2.04, 1.51, 7.81], [4.08, 0.15, 8.31], [4.06, 4.87, 8.79], [2.03, 3.56, 9.3], [4.08, 2.19, 9.65], [2.08, 0.79, 10.12], [2.04, 5.59, 10.86], [4.06, 4.12, 11.14], [2.06, 2.76, 11.64], [4.26, 1.61, 11.9], [2.06, 0.2, 12.5], [4.02, 3.56, 13.66], [2.09, 5.66, 13.6], [1.64, 1.82, 14.34], [1.94, 4.01, 15.24], [4.03, 5.54, 15.19], [3.99, 0.49, 16.18], [1.96, 1.87, 16.68], [4.01, 3.33, 16.67], [1.99, 4.48, 17.59], [4.02, 5.88, 17.9], [4.01, 1.26, 18.42], [1.99, 2.55, 18.96], [4.03, 3.9, 19.32], [2.0, 5.27, 19.85], [1.99, 0.52, 20.3], [4.03, 1.89, 20.8], [2.0, 3.24, 21.3], [4.03, 4.58, 21.72], [2.01, 5.94, 22.24], [2.01, 1.21, 22.67], [4.04, 2.53, 23.18], [2.01, 3.95, 23.66], [4.04, 5.3, 24.03], [4.04, 0.49, 24.75], [2.02, 1.96, 24.97], [4.05, 3.26, 25.52], [4.05, 11.66, 2.28], [6.08, 10.28, 2.74], [4.05, 8.81, 2.74], [6.08, 7.67, 3.66], [4.06, 6.26, 4.0], [4.06, 10.89, 4.53], [6.08, 9.61, 5.04], [4.06, 8.24, 5.44], [6.09, 6.89, 5.95], [6.08, 11.63, 6.42], [4.07, 10.26, 6.9], [6.09, 8.92, 7.4], [4.07, 7.57, 7.83], [6.1, 6.22, 8.35], [6.09, 10.97, 8.8], [4.08, 9.61, 9.29], [6.11, 8.2, 9.77], [4.07, 6.86, 10.15], [4.11, 11.6, 10.82], [6.11, 10.16, 11.09], [4.08, 8.88, 11.63], [6.08, 7.8, 12.36], [4.08, 6.19, 12.46], [6.03, 9.93, 13.57], [4.11, 12.0, 13.66], [4.04, 7.86, 14.19], [4.03, 10.12, 15.15], [6.04, 11.75, 15.2], [6.0, 6.55, 16.17], [4.01, 7.94, 16.61], [6.02, 9.42, 16.64], [4.0, 10.56, 17.55], [6.04, 11.96, 17.88], [6.03, 7.34, 18.42], [4.01, 8.63, 18.92], [6.04, 9.99, 19.33], [4.02, 11.34, 19.84], [4.03, 6.61, 20.29], [6.05, 7.97, 20.8], [4.03, 9.31, 21.28], [6.05, 10.66, 21.72], [4.03, 12.01, 22.24], [4.04, 7.29, 22.67], [6.06, 8.61, 23.18], [4.04, 10.02, 23.65], [6.06, 11.38, 24.03], [6.07, 6.56, 24.75], [4.04, 8.04, 24.97], [6.07, 9.34, 25.52], [3.31, 1.64, 13.52]]}, "run_times": ["search for forms and paths on the learned potential PET-MAD (169 atoms): 2,210 s on 16 vCPUs (AMD EPYC).", "r²SCAN relaxations of forms, paths and saddles in the DFT code, 24 runs (129 to 169 atoms): 119 to 7,405 s each on 8 vCPUs (AMD EPYC, Intel Xeon).", "search for forms and paths on the learned potential PET-MAD, 12 runs (129 to 169 atoms): 2 to 545 s each on 8 vCPUs (AMD EPYC, Intel Xeon).", "r²SCAN single point, with a search for lower electronic states, in the DFT code, 13 runs (129 to 169 atoms): 257 to 1,766 s each on 16 vCPUs (AMD EPYC, Intel Xeon).", "PBEsol stresses of the perfect crystal, for its lattice, in the DFT code (2 atoms): 5 s on 16 vCPUs (AMD EPYC).", "PBEsol single point, with a search for lower electronic states, in the DFT code, 6 runs (129 to 169 atoms): 129 to 1,330 s each on 16 vCPUs (Intel Xeon).", "RPBE stresses of the perfect crystal, for its lattice, in the DFT code (2 atoms): 7 s on 16 vCPUs (AMD EPYC).", "RPBE single point, with a search for lower electronic states, in the DFT code, 5 runs (129 to 169 atoms): 179 to 934 s each on 16 vCPUs (AMD EPYC, Intel Xeon).", "RPBE single point, with a search for lower electronic states, in the DFT code (129 atoms): 33 s on one H100.", "r²SCAN single point, with a search for lower electronic states, in the DFT code (128 atoms): 31 s on one H200.", "PBEsol single point, with a search for lower electronic states, in the DFT code (128 atoms): 17 s on one H200.", "RPBE single point, with a search for lower electronic states, in the DFT code (128 atoms): 22 s on one H200."]}